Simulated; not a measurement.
{"material": "Pnnm Ti₂Se(010) on I4₁/amd ZrSiO₄(100)", "family": "metals on semiconductors and insulators", "design": {"substrate": "ZrSiO4", "film": "Ti2Se", "fit": 1}, "method": "One abrupt interface between two stoichiometric slabs in vacuum, at 0 K, with the film strained to the substrate. Indices are on the axes of each space group's standard setting. Each crystal was relaxed beforehand in r²SCAN+rVV10 in VASP. The learned potential PET-MAD ranked its faces and endings, and with D3 chose the arrangement, and but for magnetic metals and some other magnets set the film's thinning and inner displacements and each slab's far face, which DFT holds as they are. r²SCAN+rVV10 in our DFT code (PAW, 480 eV, dipole correction) relaxed up to 6 Å on each side of the interface, and the same atoms of each slab alone, for up to three pairs of endings. The values are those of the pair with the highest work of separation less the cost of its two cuts, which is the potential's less what the bare slabs gain in DFT. Band edges are those of the unstrained bulk crystals in HSE06, plus any spin–orbit shift from r²SCAN in VASP, lined up by the atoms' potentials in each slab's middle, and followed to the interface along any field there.", "check_against_measurements": {"summary": "The barriers were compared with published measurements on 249 pairs, whatever face was measured and with a pair's two barriers related by its measured gap, and were 0.45 eV off for electrons and 0.53 for holes (root mean square), with the largest misses on wide gaps. Their differences between two substrates under one metal beat predicting none, though for electrons only narrowly without the gaps of over 5 eV, but those between two metals on one substrate didn't: they were 0.44 eV off against 0.38, though 70% of those measured at 0.2 eV or more had the right sign. The works were compared with those of 62 pairs, mostly from liquid drops on ceramics or glass and then raised by 28% (the median by which the solid metals' calculated surface energies exceed their liquids' measured surface tensions), and were 0.76 J/m² too high on average, most of all on nitrides, SiC and diamond, and their differences were worse than predicting none (1.04 against 0.54 J/m²). The dipole is unchecked. Where two metals' barriers were calculated to differ by 0.65 eV or more, the measured difference was typically a third of that, so a ranking of metals is the calculation's, and may not hold in real contacts. The 25 electron barriers that were calculated at 0.6 eV or less, with 1.5 eV or more for holes, were 0.5 eV too low on average. About a fifth of the library was added after this comparison: most of its magnets, ordered alloys and semimetals, every crystal of over 24 atoms, and those with Pr, Nd or a noble gas. Eleven electron barriers with those metals, seven of them Cr's, were then 0.77 eV off, or 0.43 without Cr on BN, which was 2.2 eV too low. Three more were stopped unfinished.", "properties": {"electron barrier": {"bar": "missed, with an error in a change of substrate of 0.63 eV, against a bar of 0.40 and 1.31 for predicting no change", "least_change_taken_as_resolved": "0.65 eV"}, "hole barrier": {"bar": "missed, with an error in a change of substrate of 0.80 eV, against a bar of 0.40 and 1.71 for predicting no change", "least_change_taken_as_resolved": "0.8 eV"}}, "failed": {"a barrier's change between two metals on one substrate": "an error of 0.44 eV, against a bar of 0.40 and 0.38 for predicting no change", "work of separation": "an error in a change of 1.04 J/m², against a bar of 0.45 and 0.54 for predicting no change"}}, "known_limit": "Against measurements of liquid metals on crystals with a gap, this method's works of separation did worse than predicting no change. They are those of ideal, clean faces, and can be many times the measured ones, above all on diamond, SiC and nitrides.", "warnings": ["Only those faces of Ti₂Se that have small cells were tried, so it may have one of lower energy.", "Nothing tests how far the two crystals would react in time, or whether this interface could be grown. Other faces, endings or oxygen contents can give very different values."], "substrate": {"formula": "ZrSiO4", "space_group": "I4_1/amd", "lattice_lengths_A": [6.605, 6.605, 5.99], "face": "(100)", "cells_in_the_ending": 1, "outer_planes_before_relaxing": "O₂, Zr₂Si₂O₄ at 1.2 Å, O₂ at 2.4 Å", "on_the_relaxed_bare_face": "each element's outermost atom lies at a depth of 0.0 Å for O, 1.1 Å for Si and 1.2 Å for Zr", "hse06_gap_eV": 6.49, "r2scan_rvv10_gap_without_spin_orbit_coupling_eV": 5.27, "spin_orbit_coupling_included": true, "bare_ionisation_energy_eV": 9.0, "bare_electron_affinity_eV": 2.51}, "film": {"formula": "Ti2Se", "space_group": "Pnnm", "lattice_lengths_A": [11.706, 14.487, 3.431], "face": "(010)", "cells_in_the_ending": 1, "outer_planes_before_relaxing": "Se, Ti at 0.6 Å, Ti₂Se at 1.0 Å, Ti at 1.9 Å", "on_the_relaxed_bare_face": "each element's outermost atom lies at a depth of 0.0 Å for Se and 0.9 Å for Ti", "note": "The lattice lengths are the unstrained crystal's, and the bare levels the strained film's.", "bare_work_function_eV": 4.0}, "fit": "2 cells of Ti₂Se(010) on 2 of ZrSiO₄(100), with [001] along [010], in 79.1 Å² and 216 atoms; the film is strained by +2.3% and −3.7% in the plane and +1.0% along its normal", "values": {"electron_barrier_eV": 0.79, "hole_barrier_eV": 5.7, "work_of_separation_J_per_m2": 1.4, "shortest_distance_across_A": 2.01, "interface_dipole_eV": 0.7}, "standard_errors": {"work_of_separation_J_per_m2": 0.03, "electron_barrier_eV": 0.18, "hole_barrier_eV": 0.18, "interface_dipole_eV": 0.3, "shortest_distance_across_A": 0.04}, "definitions": {"electron_barrier_eV": "The substrate's conduction edge less the Fermi level.", "hole_barrier_eV": "The Fermi level less the substrate's valence edge.", "work_of_separation_J_per_m2": "The energy to part the interface into two relaxed slabs, with the film still strained.", "shortest_distance_across_A": "The shortest distance between an atom of the substrate and one of the film.", "interface_dipole_eV": "How far joining raises the film's levels against the substrate's, from where a common vacuum level puts them.", "standard_errors": "Rough allowances for tied endings, a field in a slab, charge in r²SCAN's bands or a semimetal's gap on the k-mesh. They aren't statistical, and leave out the method's own error."}, "search": ["the learned potential PET-MAD, with D3's dispersion, relaxed 30 placings of 3 pairs of endings, and has a work of separation of 1.88 J/m² for this one", "ZrSiO₄ ends, before relaxing and in one cell of its face, in O₂, Zr₂Si₂O₄ at 1.2 Å, O₂ at 2.4 Å", "Ti₂Se ends, before relaxing and in one cell of its face, in Se, Ti at 0.6 Å, Ti₂Se at 1.0 Å, Ti at 1.9 Å"], "other_endings": ["in the same DFT with Ti₂Se ending in TiSe, Ti at 0.5 Å, Ti at 0.8 Å, TiSe at 1.3 Å, which ranks 0.03 J/m² behind: electron barrier 1.15 eV, hole barrier 5.34 eV, dipole +0.10 eV and work of separation 1.35 J/m², with a bare work function of 3.77 eV for Ti₂Se and Ti–O nearest across (its joined cell's furthest atom, of Ti, moved 0.46 Å)", "in the same DFT with Ti₂Se ending in Se, Ti at 0.5 Å, Ti at 1.3 Å, Se at 2.1 Å, which ranks 0.62 J/m² behind: electron barrier 1.19 eV, hole barrier 5.30 eV, dipole −0.03 eV and work of separation 0.76 J/m², with a bare work function of 3.67 eV for Ti₂Se and Ti–O nearest across (its joined cell's furthest atom, of Ti, moved 0.55 Å)", "another pair of endings ties with the first, in this ranking or in the potential's alone, so its values could have come first"], "bonding": "shortest distance across 2.01 Å (Ti–O, the film's atom first); contacts within 1.17 times their covalent radii and 0.7 Å of both atoms' shortest: Ti–O 10.1 per nm² at 2.01–2.44 Å, Se–Zr 5.1 per nm² at 2.63–3.01 Å", "structure": {"cell_A": [[0.0, 6.605, 0.0], [-11.979, 0.0, 0.0], [0.0, 0.0, 48.0]], "symbols": "O O Zr Zr Si Si O O O O O O O O Zr Zr Si Si O O O O O O O O Zr Zr Si Si O O O O O O O O Zr Zr Si Si O O O O O O O O Zr Zr Si Si O O O O O O O O Zr Zr Si Si O O O O O O O O Zr Zr Si Si O O O O O O O O Zr Zr Si Si O O O O O O O O Zr Zr Si Si O O O O O O O O Zr Zr Si Si O O O O O O O O Zr Zr Si Si O O O O O O O O Zr Zr Si Si O O O O O O Ti Se Ti Ti Se Ti Se Ti Se Ti Ti Ti Ti Ti Ti Se Ti Se Ti Se Ti Ti Se Ti Se Ti Se Ti Ti Ti Ti Ti Ti Se Ti Se Ti Se Ti Ti Se Ti Se Ti Se Ti Ti Ti Ti Ti Ti Se Ti Se Ti Se Ti Ti Se Ti Se Ti Se Ti Ti Ti Ti Ti Ti Se Ti Se", "substrate_atoms": 144, "positions_from_the_learned_potential_A": [[-1.24, 3.3, 7.17], [-0.26, 6.6, 7.17], [-4.56, 6.6, 8.39], [-2.92, 3.3, 8.39], [-6.02, 3.3, 8.23], [-1.47, 6.6, 8.23], [-4.88, 2.11, 8.21], [-2.6, 1.19, 8.22], [-4.88, 4.49, 8.21], [-2.6, 5.41, 8.21], [-0.49, 6.6, 9.58], [-1.01, 3.3, 9.58], [-4.09, 6.6, 10.43], [-3.4, 3.3, 10.43], [-1.48, 3.3, 11.64], [-6.01, 6.61, 11.64], [-3.0, 6.6, 11.64], [-4.48, 3.3, 11.64], [-1.93, 5.38, 11.65], [-5.55, 4.52, 11.65], [-1.93, 1.22, 11.65], [-5.55, 2.08, 11.65], [-3.42, 3.3, 12.86], [-4.07, 0.0, 12.86], [-1.07, 3.3, 13.73], [-0.42, 0.0, 13.73], [-4.49, 0.0, 14.95], [-2.99, 3.3, 14.95], [-5.99, 3.3, 14.95], [-1.5, 0.0, 14.95], [-4.92, 2.08, 14.95], [-2.57, 1.22, 14.95], [-4.92, 4.52, 14.95], [-2.57, 5.39, 14.95], [-0.42, 0.0, 16.17], [-1.07, 3.3, 16.17], [-4.07, 0.0, 17.03], [-3.42, 3.3, 17.03], [-1.5, 3.3, 18.25], [-5.99, 0.0, 18.25], [-2.99, 0.0, 18.25], [-4.49, 3.3, 18.25], [-1.92, 5.39, 18.25], [-5.57, 4.52, 18.25], [-1.92, 1.22, 18.25], [-5.57, 2.08, 18.25], [-3.42, 3.3, 19.47], [-4.07, 0.0, 19.47], [-1.07, 3.3, 20.33], [-0.42, 0.0, 20.33], [-4.47, 0.0, 21.5], [-3.0, 3.3, 21.52], [-5.97, 3.3, 21.53], [-1.49, 0.0, 21.55], [-4.89, 2.09, 21.58], [-2.58, 1.21, 21.59], [-4.9, 4.52, 21.58], [-2.58, 5.39, 21.59], [-0.5, 0.0, 22.83], [-1.09, 3.31, 22.77], [-4.04, 0.0, 23.93], [-3.38, 3.31, 23.83], [-1.44, 3.31, 24.81], [-6.06, 0.0, 24.74], [-2.95, 0.0, 25.11], [-4.49, 3.31, 25.02], [-1.88, 5.37, 25.12], [-5.53, 4.55, 24.94], [-1.88, 1.24, 25.11], [-5.54, 2.06, 24.94], [-3.52, 3.31, 26.39], [-3.59, 0.01, 26.62], [-7.23, 3.3, 7.17], [-6.25, 6.6, 7.17], [-10.55, 6.6, 8.39], [-8.91, 3.3, 8.39], [-0.03, 3.3, 8.23], [-7.46, 6.6, 8.23], [-10.87, 2.11, 8.21], [-8.59, 1.19, 8.22], [-10.87, 4.49, 8.21], [-8.59, 5.41, 8.21], [-6.48, 6.6, 9.58], [-7.0, 3.3, 9.58], [-10.08, 6.6, 10.43], [-9.39, 3.3, 10.43], [-7.47, 3.3, 11.64], [-0.02, 6.61, 11.64], [-8.99, 6.6, 11.64], [-10.47, 3.3, 11.64], [-7.92, 5.38, 11.65], [-11.54, 4.52, 11.65], [-7.92, 1.22, 11.65], [-11.54, 2.08, 11.65], [-9.41, 3.3, 12.86], [-10.06, 0.0, 12.86], [-7.06, 3.3, 13.73], [-6.41, 0.0, 13.73], [-10.48, 0.0, 14.95], [-8.98, 3.3, 14.95], [0.0, 3.3, 14.95], [-7.49, 0.0, 14.95], [-10.91, 2.08, 14.95], [-8.56, 1.22, 14.95], [-10.91, 4.52, 14.95], [-8.56, 5.39, 14.95], [-6.41, 0.0, 16.17], [-7.06, 3.3, 16.17], [-10.06, 0.0, 17.03], [-9.41, 3.3, 17.03], [-7.49, 3.3, 18.25], [0.0, 0.0, 18.25], [-8.98, 0.0, 18.25], [-10.48, 3.3, 18.25], [-7.91, 5.39, 18.25], [-11.56, 4.52, 18.25], [-7.91, 1.22, 18.25], [-11.56, 2.08, 18.25], [-9.41, 3.3, 19.47], [-10.06, 0.0, 19.47], [-7.06, 3.3, 20.33], [-6.41, 0.0, 20.33], [-10.49, 0.0, 21.48], [-8.98, 3.3, 21.48], [-0.0, 3.3, 21.54], [-7.49, 0.0, 21.53], [-10.93, 2.08, 21.56], [-8.55, 1.22, 21.56], [-10.93, 4.53, 21.56], [-8.55, 5.39, 21.56], [-6.36, 0.0, 22.72], [-7.02, 3.3, 22.76], [-10.12, 6.61, 23.57], [-9.43, 3.31, 23.56], [-7.53, 3.3, 24.75], [-11.93, 0.0, 24.83], [-8.98, 0.0, 24.72], [-10.5, 3.3, 24.76], [-7.93, 5.38, 24.63], [-11.57, 4.52, 24.78], [-7.93, 1.23, 24.63], [-11.57, 2.09, 24.78], [-9.45, 3.3, 25.97], [-10.02, 0.0, 25.96], [-11.95, 4.96, 40.64], [-4.21, 4.96, 40.83], [-2.37, 3.31, 40.08], [-8.07, 4.96, 39.75], [-10.11, 3.31, 39.72], [-5.67, 3.31, 39.49], [-1.17, 4.96, 38.57], [-3.76, 4.96, 38.1], [-6.44, 4.96, 37.7], [-8.38, 3.31, 37.62], [-10.76, 4.96, 37.62], [-1.73, 3.31, 36.73], [-5.1, 3.3, 36.19], [-8.02, 4.97, 35.42], [-10.43, 3.32, 35.37], [-0.37, 4.96, 35.25], [-3.06, 4.96, 34.89], [-5.66, 4.95, 34.32], [-1.12, 3.31, 33.47], [-8.59, 3.32, 33.49], [-10.5, 4.96, 33.0], [-4.51, 3.31, 32.69], [-2.57, 4.96, 32.15], [-7.12, 4.97, 32.27], [-11.68, 3.31, 31.38], [-9.07, 3.31, 30.88], [-6.29, 3.31, 30.59], [-4.41, 4.97, 30.33], [-2.02, 3.31, 30.11], [-11.15, 4.95, 29.5], [-7.62, 4.97, 29.12], [-4.66, 3.32, 28.29], [-2.45, 4.99, 27.74], [-0.44, 3.31, 27.76], [-9.55, 3.31, 27.94], [-6.97, 3.31, 27.35], [-11.95, 1.66, 40.64], [-4.21, 1.66, 40.83], [-2.37, 0.01, 40.08], [-8.07, 1.66, 39.75], [-10.11, 0.01, 39.72], [-5.67, 0.0, 39.49], [-1.17, 1.66, 38.57], [-3.76, 1.65, 38.1], [-6.44, 1.66, 37.7], [-8.38, 0.01, 37.62], [-10.76, 1.66, 37.62], [-1.73, 0.01, 36.73], [-5.1, 0.0, 36.19], [-8.02, 1.66, 35.42], [-10.43, 0.01, 35.37], [-0.37, 1.66, 35.25], [-3.06, 1.65, 34.89], [-5.66, 1.65, 34.32], [-1.12, 0.01, 33.47], [-8.59, 0.02, 33.49], [-10.5, 1.66, 33.0], [-4.51, 0.01, 32.69], [-2.58, 1.66, 32.15], [-7.12, 1.66, 32.27], [-11.68, 0.01, 31.38], [-9.07, 0.01, 30.87], [-6.3, 0.01, 30.58], [-4.41, 1.65, 30.32], [-2.02, 0.0, 30.13], [-11.15, 1.66, 29.5], [-7.62, 1.66, 29.12], [-4.81, 6.6, 28.29], [-2.46, 1.64, 27.75], [-0.41, 0.01, 27.85], [-9.63, 0.01, 27.92], [-7.1, 0.01, 27.27]], "relaxed_positions_A": [[-1.24, 3.3, 7.17], [-0.26, 6.6, 7.17], [-4.56, 6.6, 8.39], [-2.92, 3.3, 8.39], [-6.02, 3.3, 8.23], [-1.47, 6.6, 8.23], [-4.88, 2.11, 8.21], [-2.6, 1.19, 8.22], [-4.88, 4.49, 8.21], [-2.6, 5.41, 8.21], [-0.49, 6.6, 9.58], [-1.01, 3.3, 9.58], [-4.09, 6.6, 10.43], [-3.4, 3.3, 10.43], [-1.48, 3.3, 11.64], [-6.01, 6.61, 11.64], [-3.0, 6.6, 11.64], [-4.48, 3.3, 11.64], [-1.93, 5.38, 11.65], [-5.55, 4.52, 11.65], [-1.93, 1.22, 11.65], [-5.55, 2.08, 11.65], [-3.42, 3.3, 12.86], [-4.07, 0.0, 12.86], [-1.07, 3.3, 13.73], [-0.42, 0.0, 13.73], [-4.49, 0.0, 14.95], [-2.99, 3.3, 14.95], [-5.99, 3.3, 14.95], [-1.5, 0.0, 14.95], [-4.92, 2.08, 14.95], [-2.57, 1.22, 14.95], [-4.92, 4.52, 14.95], [-2.57, 5.39, 14.95], [-0.42, 0.0, 16.17], [-1.07, 3.3, 16.17], [-4.07, 0.0, 17.03], [-3.42, 3.3, 17.03], [-1.5, 3.3, 18.25], [-5.99, 0.0, 18.25], [-2.99, 0.0, 18.25], [-4.49, 3.3, 18.25], [-1.92, 5.39, 18.25], [-5.57, 4.52, 18.25], [-1.92, 1.22, 18.25], [-5.57, 2.08, 18.25], [-3.42, 3.3, 19.47], [-4.07, 0.0, 19.47], [-1.07, 3.3, 20.33], [-0.42, 0.0, 20.33], [-4.47, 0.0, 21.58], [-2.99, 3.3, 21.6], [-5.98, 3.3, 21.54], [-1.49, 0.0, 21.57], [-4.89, 2.09, 21.57], [-2.58, 1.21, 21.58], [-4.89, 4.52, 21.57], [-2.58, 5.4, 21.58], [-0.46, 0.0, 22.8], [-1.09, 3.3, 22.77], [-4.04, 0.0, 23.9], [-3.38, 3.3, 23.79], [-1.45, 3.3, 24.9], [-6.07, 0.0, 24.8], [-2.94, 0.0, 25.09], [-4.48, 3.3, 25.01], [-1.87, 5.38, 25.04], [-5.53, 4.54, 24.92], [-1.87, 1.23, 25.04], [-5.53, 2.06, 24.92], [-3.45, 3.3, 26.32], [-3.58, 0.0, 26.59], [-7.23, 3.3, 7.17], [-6.25, 6.6, 7.17], [-10.55, 6.6, 8.39], [-8.91, 3.3, 8.39], [-0.03, 3.3, 8.23], [-7.46, 6.6, 8.23], [-10.87, 2.11, 8.21], [-8.59, 1.19, 8.22], [-10.87, 4.49, 8.21], [-8.59, 5.41, 8.21], [-6.48, 6.6, 9.58], [-7.0, 3.3, 9.58], [-10.08, 6.6, 10.43], [-9.39, 3.3, 10.43], [-7.47, 3.3, 11.64], [-0.02, 6.61, 11.64], [-8.99, 6.6, 11.64], [-10.47, 3.3, 11.64], [-7.92, 5.38, 11.65], [-11.54, 4.52, 11.65], [-7.92, 1.22, 11.65], [-11.54, 2.08, 11.65], [-9.41, 3.3, 12.86], [-10.06, 0.0, 12.86], [-7.06, 3.3, 13.73], [-6.41, 0.0, 13.73], [-10.48, 0.0, 14.95], [-8.98, 3.3, 14.95], [0.0, 3.3, 14.95], [-7.49, 0.0, 14.95], [-10.91, 2.08, 14.95], [-8.56, 1.22, 14.95], [-10.91, 4.52, 14.95], [-8.56, 5.39, 14.95], [-6.41, 0.0, 16.17], [-7.06, 3.3, 16.17], [-10.06, 0.0, 17.03], [-9.41, 3.3, 17.03], [-7.49, 3.3, 18.25], [0.0, 0.0, 18.25], [-8.98, 0.0, 18.25], [-10.48, 3.3, 18.25], [-7.91, 5.39, 18.25], [-11.56, 4.52, 18.25], [-7.91, 1.22, 18.25], [-11.56, 2.08, 18.25], [-9.41, 3.3, 19.47], [-10.06, 0.0, 19.47], [-7.06, 3.3, 20.33], [-6.41, 0.0, 20.33], [-10.49, 0.0, 21.53], [-8.98, 3.3, 21.53], [-0.01, 3.3, 21.55], [-7.48, 0.0, 21.54], [-10.92, 2.08, 21.53], [-8.55, 1.22, 21.54], [-10.92, 4.53, 21.53], [-8.55, 5.39, 21.54], [-6.35, 0.0, 22.72], [-7.04, 3.3, 22.75], [-10.1, 6.61, 23.56], [-9.45, 3.3, 23.54], [-7.53, 3.3, 24.78], [-11.93, 0.0, 24.88], [-8.98, 0.0, 24.73], [-10.5, 3.3, 24.77], [-7.94, 5.37, 24.62], [-11.57, 4.52, 24.78], [-7.94, 1.23, 24.62], [-11.57, 2.09, 24.78], [-9.43, 3.3, 25.95], [-10.03, 0.0, 25.95], [-11.96, 4.95, 40.7], [-4.22, 4.96, 40.89], [-2.38, 3.31, 40.14], [-8.08, 4.95, 39.81], [-10.12, 3.3, 39.78], [-5.68, 3.3, 39.55], [-1.18, 4.96, 38.63], [-3.77, 4.95, 38.16], [-6.45, 4.96, 37.76], [-8.39, 3.31, 37.68], [-10.77, 4.96, 37.68], [-1.74, 3.31, 36.78], [-5.12, 3.3, 36.25], [-8.04, 4.96, 35.48], [-10.44, 3.31, 35.43], [-0.38, 4.96, 35.31], [-3.07, 4.95, 34.95], [-5.67, 4.95, 34.38], [-1.13, 3.3, 33.53], [-8.6, 3.31, 33.54], [-10.51, 4.96, 33.06], [-4.52, 3.3, 32.75], [-2.59, 4.95, 32.22], [-7.14, 4.96, 32.32], [-11.69, 3.31, 31.41], [-9.08, 3.31, 30.92], [-6.3, 3.31, 30.62], [-4.4, 4.96, 30.38], [-2.05, 3.31, 30.13], [-11.18, 4.95, 29.52], [-7.63, 4.96, 29.12], [-4.65, 3.31, 28.36], [-2.51, 4.99, 27.82], [-0.47, 3.31, 27.75], [-9.55, 3.31, 27.95], [-6.94, 3.31, 27.35], [-11.96, 1.65, 40.7], [-4.22, 1.65, 40.89], [-2.38, 0.0, 40.14], [-8.08, 1.65, 39.81], [-10.12, 0.0, 39.78], [-5.68, -0.0, 39.55], [-1.18, 1.65, 38.63], [-3.77, 1.65, 38.16], [-6.45, 1.65, 37.76], [-8.39, 0.0, 37.68], [-10.77, 1.66, 37.68], [-1.74, 0.0, 36.78], [-5.12, -0.0, 36.25], [-8.04, 1.66, 35.48], [-10.44, 0.01, 35.43], [-0.38, 1.66, 35.31], [-3.07, 1.65, 34.95], [-5.67, 1.64, 34.38], [-1.13, 0.0, 33.53], [-8.6, 0.01, 33.54], [-10.51, 1.65, 33.06], [-4.52, 0.0, 32.75], [-2.59, 1.65, 32.22], [-7.14, 1.66, 32.32], [-11.69, 0.0, 31.41], [-9.09, 0.0, 30.91], [-6.31, 0.0, 30.61], [-4.4, 1.65, 30.38], [-2.05, 0.0, 30.17], [-11.18, 1.66, 29.52], [-7.63, 1.65, 29.12], [-4.82, 6.61, 28.3], [-2.51, 1.62, 27.82], [-0.42, 0.0, 27.84], [-9.63, 0.0, 27.94], [-7.11, 0.0, 27.26]], "largest_force_eV_per_A": 0.025}, "run_times": ["structure search with the learned potential PET-MAD and D3 (216 atoms): 624 s on 16 vCPUs (AMD EPYC).", "r²SCAN+rVV10 potentials and edges of a bulk crystal in our DFT code (12 atoms): 5 s on 16 vCPUs (AMD EPYC).", "HSE06 band edges of a bulk crystal in our DFT code (12 atoms): 9 s on 16 vCPUs (AMD EPYC).", "r²SCAN+rVV10 relaxation of a slab in our DFT code, 7 runs (72 to 216 atoms): 80 to 4,009 s each on 16 vCPUs (AMD EPYC, Intel Xeon).", "r²SCAN+rVV10 single point of a slab in our DFT code, 3 runs (216 atoms): 357 to 545 s each on 60 vCPUs (AMD EPYC, Intel Xeon).", "r²SCAN+rVV10 single point of a slab in our DFT code, 4 runs (72 to 144 atoms): 152 to 343 s each on 16 vCPUs (Intel Xeon)."]}